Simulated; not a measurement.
{"formula": "RaZnAsF", "space_group": "P4/nmm", "property": "band gap", "method": {"name": "HSE06, without phonons or spin–orbit coupling, but for the values that name the coupling", "program": "dft", "known_error": "In our tests on 27 semiconductors to which it gave under 1 eV, HSE06 missed the measured gap by 0.2 eV on average."}, "notes": ["The change that spin–orbit coupling makes to the gap is from HSE06 made self-consistent with it.", "In our tests on 16 gaps under 4 eV, HSE06 with the coupling was 0.2 eV narrower than measured on average, and it can be 1 eV narrower in an ionic crystal.", "The remaining notes are on the crystal's structure and ground state.", "Nearly all the compounds of Ra from which the hull is built are copies of like elements' compounds, so a missing competing phase is likelier than usual."], "values": {"band_gap_eV": 0.86, "gap_type": "direct", "valence_top_at": "Γ", "conduction_bottom_at": "Γ", "least_direct_gap_eV": 0.86, "band_gap_with_spin_orbit_eV": 0.71, "least_direct_gap_with_spin_orbit_eV": 0.71}, "structure": {"origin_choice": 2, "cell": {"a": 4.299, "c": 9.849}, "sites": [["Ra", "2c", 0.25, 0.25, 0.3326], ["Zn", "2a", 0.75, 0.25, 0], ["As", "2c", 0.25, 0.25, 0.8528], ["F", "2b", 0.75, 0.25, 0.5]], "relaxed_in": "r²SCAN", "starting_structure": "a guess, made by putting other elements into another crystal's structure, with its cell estimated from like compounds, by learned potentials and a fit to DFT's volumes"}, "ground_state": {"method": "r²SCAN", "program": "dft", "energy_above_hull_meV_per_atom": 0, "band_gap_eV": 0.45, "band_gap_with_spin_orbit_eV": 0.32, "magnetic_order": "none"}, "run_times": {"this_property": ["HSE06 single point with band energies (8 atoms, 147 k-points, bands at 2 k-points): 25 s on 32 vCPUs (Intel Xeon).", "HSE06 single point (8 atoms, 18 k-points): 4 s on 16 vCPUs (AMD EPYC).", "HSE06+SOC single point (8 atoms, 18 k-points): 3.1 min on 16 vCPUs (Intel Xeon).", "Together these used 63 vCPU-minutes."]}}